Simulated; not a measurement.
{"material": "Pnnm Pd₂B(010) on Pnma YScO₃(001)", "family": "metals on semiconductors and insulators", "design": {"substrate": "YScO3", "film": "Pd2B", "fit": 1}, "method": "One abrupt interface between two stoichiometric slabs in vacuum, at 0 K, with the film strained to the substrate. Indices are on the axes of each space group's standard setting. Each crystal was relaxed beforehand in r²SCAN+rVV10 in VASP. The learned potential PET-MAD ranked its faces and endings, and with D3 chose the arrangement, and but for magnetic metals and some other magnets set the film's thinning and inner displacements and each slab's far face, which DFT holds as they are. r²SCAN+rVV10 in our DFT code (PAW, 480 eV, dipole correction) relaxed up to 6 Å on each side of the interface, and the same atoms of each slab alone, for up to three pairs of endings. The values are those of the pair with the highest work of separation less the cost of its two cuts, which is the potential's less what the bare slabs gain in DFT. Band edges are those of the unstrained bulk crystals in HSE06, plus any spin–orbit shift from r²SCAN in VASP, lined up by the atoms' potentials in each slab's middle, and followed to the interface along any field there.", "check_against_measurements": {"summary": "The barriers were compared with published measurements on 249 pairs, whatever face was measured and with a pair's two barriers related by its measured gap, and were 0.45 eV off for electrons and 0.53 for holes (root mean square), with the largest misses on wide gaps. Their differences between two substrates under one metal beat predicting none, though for electrons only narrowly without the gaps of over 5 eV, but those between two metals on one substrate didn't: they were 0.44 eV off against 0.38, though 70% of those measured at 0.2 eV or more had the right sign. The works were compared with those of 62 pairs, mostly from liquid drops on ceramics or glass and then raised by 28% (the median by which the solid metals' calculated surface energies exceed their liquids' measured surface tensions), and were 0.76 J/m² too high on average, most of all on nitrides, SiC and diamond, and their differences were worse than predicting none (1.04 against 0.54 J/m²). The dipole is unchecked. Where two metals' barriers were calculated to differ by 0.65 eV or more, the measured difference was typically a third of that, so a ranking of metals is the calculation's, and may not hold in real contacts. The 25 electron barriers that were calculated at 0.6 eV or less, with 1.5 eV or more for holes, were 0.5 eV too low on average. About a fifth of the library was added after this comparison: most of its magnets, ordered alloys and semimetals, every crystal of over 24 atoms, and those with Pr, Nd or a noble gas. Eleven electron barriers with those metals, seven of them Cr's, were then 0.77 eV off, or 0.43 without Cr on BN, which was 2.2 eV too low. Three more were stopped unfinished.", "properties": {"electron barrier": {"bar": "missed, with an error in a change of substrate of 0.63 eV, against a bar of 0.40 and 1.31 for predicting no change", "least_change_taken_as_resolved": "0.65 eV"}, "hole barrier": {"bar": "missed, with an error in a change of substrate of 0.80 eV, against a bar of 0.40 and 1.71 for predicting no change", "least_change_taken_as_resolved": "0.8 eV"}}, "failed": {"a barrier's change between two metals on one substrate": "an error of 0.44 eV, against a bar of 0.40 and 0.38 for predicting no change", "work of separation": "an error in a change of 1.04 J/m², against a bar of 0.45 and 0.54 for predicting no change"}}, "known_limit": "Against measurements of liquid metals on crystals with a gap, this method's works of separation did worse than predicting no change. They are those of ideal, clean faces, and can be many times the measured ones, above all on diamond, SiC and nitrides.", "warnings": ["Nothing tests how far the two crystals would react in time, or whether this interface could be grown. Other faces, endings or oxygen contents can give very different values."], "substrate": {"formula": "YScO3", "space_group": "Pnma", "lattice_lengths_A": [5.715, 7.888, 5.417], "face": "(001)", "cells_in_the_ending": 1, "outer_planes_before_relaxing": "O₂, O at 0.3 Å, Y₂Sc₂ at 1.0 Å, O at 1.7 Å", "on_the_relaxed_bare_face": "each element's outermost atom lies at a depth of 0.0 Å for O, 0.7 Å for Y and 0.8 Å for Sc", "hse06_gap_eV": 6.3, "r2scan_rvv10_gap_without_spin_orbit_coupling_eV": 5.03, "spin_orbit_coupling_included": true, "bare_ionisation_energy_eV": 6.72, "bare_electron_affinity_eV": 0.42}, "film": {"formula": "Pd2B", "space_group": "Pnnm", "lattice_lengths_A": [4.702, 5.133, 3.137], "face": "(010)", "cells_in_the_ending": 1, "outer_planes_before_relaxing": "Pd, B at 0.8 Å, Pd at 1.6 Å, Pd at 2.6 Å", "on_the_relaxed_bare_face": "each element's outermost atom lies at a depth of 0.0 Å for Pd and 0.6 Å for B", "note": "The lattice lengths are the unstrained crystal's, and the bare levels the strained film's.", "bare_work_function_eV": 4.6}, "fit": "3 cells of Pd₂B(010) on 1 of YScO₃(001), with [101] along [100], in 45.1 Å² and 115 atoms; the film is strained by +3.8% and −1.8% in the plane and −0.6% along its normal", "values": {"electron_barrier_eV": 3.6, "hole_barrier_eV": 2.7, "work_of_separation_J_per_m2": 1.46, "shortest_distance_across_A": 2.14, "interface_dipole_eV": 0.57}, "standard_errors": {}, "definitions": {"electron_barrier_eV": "The substrate's conduction edge less the Fermi level.", "hole_barrier_eV": "The Fermi level less the substrate's valence edge.", "work_of_separation_J_per_m2": "The energy to part the interface into two relaxed slabs, with the film still strained.", "shortest_distance_across_A": "The shortest distance between an atom of the substrate and one of the film.", "interface_dipole_eV": "How far joining raises the film's levels against the substrate's, from where a common vacuum level puts them."}, "search": ["the learned potential PET-MAD, with D3's dispersion, relaxed 32 placings, and has a work of separation of 1.58 J/m² for this one", "YScO₃ ends, before relaxing and in one cell of its face, in O₂, O at 0.3 Å, Y₂Sc₂ at 1.0 Å, O at 1.7 Å", "Pd₂B ends, before relaxing and in one cell of its face, in Pd, B at 0.8 Å, Pd at 1.6 Å, Pd at 2.6 Å"], "other_endings": [], "bonding": "shortest distance across 2.14 Å (Pd–O, the film's atom first); contacts within 1.17 times their covalent radii and 0.7 Å of both atoms' shortest: Pd–O 6.7 per nm² at 2.14–2.21 Å, B–Y 2.2 per nm² at 2.98 Å", "structure": {"cell_A": [[5.715, 0.0, 0.0], [0.0, 7.888, 0.0], [0.0, 0.0, 44.8]], "symbols": "O O O Y Sc Sc Y O O O O O O Y Sc Sc Y O O O O O O Y Sc Sc Y O O O O O O Y Sc Sc Y O O O O O O Y Sc Sc Y O O O O O O Y Sc Sc Y O O O O O O Y Sc Sc Y O O O Pd B Pd Pd B Pd Pd B Pd Pd B Pd Pd B Pd Pd B Pd Pd B Pd Pd B Pd Pd B Pd Pd B Pd Pd B Pd Pd B Pd Pd B Pd Pd B Pd Pd B Pd", "substrate_atoms": 70, "positions_from_the_learned_potential_A": [[2.09, 3.76, 6.92], [2.09, 0.18, 6.92], [0.33, 5.92, 7.19], [3.08, 1.97, 7.66], [0.22, 7.85, 7.71], [0.22, 3.98, 7.7], [2.61, 5.92, 7.69], [5.35, 1.97, 7.96], [4.06, 4.49, 8.78], [4.07, 7.34, 8.78], [1.08, 4.36, 9.47], [1.09, 7.46, 9.47], [2.53, 1.97, 9.73], [5.36, 5.91, 10.24], [2.9, 7.87, 10.41], [2.9, 3.96, 10.41], [0.38, 1.97, 10.52], [3.2, 5.92, 11.11], [4.61, 3.38, 11.45], [4.61, 0.57, 11.45], [1.76, 3.41, 12.08], [1.76, 0.53, 12.08], [0.33, 5.92, 12.41], [3.22, 1.97, 13.01], [0.0, 0.0, 13.11], [0.0, 3.94, 13.11], [2.49, 5.92, 13.21], [5.39, 1.97, 13.81], [3.96, 4.48, 14.13], [3.96, 7.36, 14.13], [1.1, 4.48, 14.79], [1.1, 7.36, 14.79], [2.53, 1.97, 15.12], [5.35, 5.92, 15.71], [2.86, 0.0, 15.82], [2.86, 3.94, 15.82], [0.36, 1.97, 15.92], [3.18, 5.92, 16.52], [4.61, 3.41, 16.84], [4.61, 0.53, 16.84], [1.76, 3.41, 17.5], [1.76, 0.53, 17.5], [0.33, 5.92, 17.82], [3.22, 1.97, 18.42], [0.0, 0.0, 18.53], [0.0, 3.94, 18.53], [2.49, 5.92, 18.63], [5.39, 1.97, 19.23], [3.96, 4.48, 19.55], [3.96, 7.36, 19.55], [1.12, 4.49, 20.2], [1.13, 7.33, 20.18], [2.53, 1.98, 20.54], [5.34, 5.93, 21.11], [2.84, 0.03, 21.25], [2.85, 3.91, 21.22], [0.36, 1.98, 21.34], [3.15, 5.92, 21.88], [4.69, 3.55, 22.13], [4.72, 0.36, 22.09], [1.71, 3.47, 22.96], [1.63, 0.62, 22.88], [0.29, 5.91, 23.42], [2.94, 1.98, 24.22], [5.52, 0.01, 23.87], [5.53, 3.91, 23.9], [2.5, 5.82, 23.9], [5.26, 1.96, 24.49], [3.67, 4.19, 24.73], [3.6, 7.62, 24.52], [2.54, 3.61, 37.88], [0.67, 4.27, 37.25], [4.5, 4.91, 36.48], [3.55, 2.29, 35.46], [3.54, 4.27, 34.71], [5.41, 3.6, 33.9], [2.55, 3.6, 32.96], [0.68, 4.26, 32.16], [4.51, 4.92, 31.39], [3.57, 2.3, 30.43], [3.53, 4.26, 29.62], [5.42, 3.62, 28.86], [2.49, 3.6, 27.88], [0.64, 4.25, 27.01], [4.5, 5.0, 26.51], [0.63, 6.24, 37.88], [4.48, 6.9, 37.25], [2.6, 7.54, 36.48], [1.65, 4.92, 35.46], [1.64, 6.9, 34.71], [3.5, 6.23, 33.9], [0.65, 6.23, 32.96], [4.49, 6.89, 32.16], [2.61, 7.55, 31.39], [1.66, 4.92, 30.43], [1.62, 6.88, 29.63], [3.52, 6.25, 28.92], [0.74, 6.24, 27.8], [4.57, 6.93, 27.23], [2.7, 7.58, 26.46], [4.44, 0.98, 37.88], [2.58, 1.64, 37.25], [0.69, 2.29, 36.48], [5.46, 7.55, 35.46], [5.45, 1.64, 34.71], [1.6, 0.97, 33.9], [4.46, 0.97, 32.96], [2.58, 1.63, 32.16], [0.71, 2.29, 31.4], [5.48, 7.57, 30.44], [5.46, 1.66, 29.65], [1.61, 0.96, 28.86], [4.5, 1.05, 27.89], [2.57, 1.64, 27.12], [0.78, 2.27, 26.28]], "relaxed_positions_A": [[2.09, 3.76, 6.92], [2.09, 0.18, 6.92], [0.33, 5.92, 7.19], [3.08, 1.97, 7.66], [0.22, 7.85, 7.71], [0.22, 3.98, 7.7], [2.61, 5.92, 7.69], [5.35, 1.97, 7.96], [4.06, 4.49, 8.78], [4.07, 7.34, 8.78], [1.08, 4.36, 9.47], [1.09, 7.46, 9.47], [2.53, 1.97, 9.73], [5.36, 5.91, 10.24], [2.9, 7.87, 10.41], [2.9, 3.96, 10.41], [0.38, 1.97, 10.52], [3.2, 5.92, 11.11], [4.61, 3.38, 11.45], [4.61, 0.57, 11.45], [1.76, 3.41, 12.08], [1.76, 0.53, 12.08], [0.33, 5.92, 12.41], [3.22, 1.97, 13.01], [0.0, 0.0, 13.11], [0.0, 3.94, 13.11], [2.49, 5.92, 13.21], [5.39, 1.97, 13.81], [3.96, 4.48, 14.13], [3.96, 7.36, 14.13], [1.1, 4.48, 14.79], [1.1, 7.36, 14.79], [2.53, 1.97, 15.12], [5.35, 5.92, 15.71], [2.86, 0.0, 15.82], [2.86, 3.94, 15.82], [0.36, 1.97, 15.92], [3.18, 5.92, 16.52], [4.61, 3.41, 16.84], [4.61, 0.53, 16.84], [1.76, 3.41, 17.5], [1.76, 0.53, 17.5], [0.33, 5.92, 17.82], [3.22, 1.97, 18.42], [0.0, 0.0, 18.53], [0.0, 3.94, 18.53], [2.49, 5.92, 18.63], [5.39, 1.97, 19.23], [3.96, 4.48, 19.55], [3.96, 7.36, 19.55], [1.12, 4.48, 20.2], [1.13, 7.34, 20.18], [2.53, 1.98, 20.54], [5.33, 5.93, 21.12], [2.84, 0.03, 21.25], [2.85, 3.91, 21.22], [0.37, 1.98, 21.34], [3.15, 5.91, 21.88], [4.69, 3.54, 22.13], [4.71, 0.37, 22.09], [1.71, 3.47, 22.96], [1.63, 0.61, 22.89], [0.3, 5.91, 23.41], [2.97, 1.98, 24.2], [5.52, 0.01, 23.86], [5.54, 3.92, 23.88], [2.5, 5.81, 23.91], [5.27, 1.95, 24.48], [3.69, 4.18, 24.72], [3.59, 7.61, 24.53], [2.55, 3.62, 37.9], [0.68, 4.28, 37.28], [4.51, 4.93, 36.5], [3.56, 2.3, 35.49], [3.55, 4.28, 34.73], [5.41, 3.62, 33.92], [2.56, 3.62, 32.98], [0.69, 4.28, 32.18], [4.53, 4.94, 31.4], [3.59, 2.32, 30.45], [3.56, 4.27, 29.63], [5.43, 3.62, 28.85], [2.5, 3.6, 27.9], [0.67, 4.27, 27.01], [4.49, 4.99, 26.53], [0.64, 6.25, 37.9], [4.49, 6.91, 37.28], [2.61, 7.56, 36.5], [1.66, 4.93, 35.49], [1.64, 6.91, 34.73], [3.51, 6.25, 33.92], [0.65, 6.25, 32.98], [4.49, 6.91, 32.18], [2.62, 7.57, 31.4], [1.68, 4.92, 30.44], [1.63, 6.88, 29.66], [3.51, 6.25, 28.9], [0.74, 6.23, 27.83], [4.59, 6.94, 27.23], [2.71, 7.59, 26.49], [4.45, 0.99, 37.9], [2.58, 1.65, 37.28], [0.7, 2.3, 36.5], [5.47, 7.56, 35.49], [5.45, 1.65, 34.73], [1.6, 0.99, 33.92], [4.46, 0.99, 32.98], [2.59, 1.65, 32.18], [0.72, 2.3, 31.41], [5.49, 7.56, 30.44], [5.48, 1.67, 29.68], [1.61, 0.95, 28.84], [4.5, 1.04, 27.94], [2.59, 1.67, 27.14], [0.76, 2.28, 26.3]], "largest_force_eV_per_A": 0.07}, "run_times": ["structure search with the learned potential PET-MAD and D3 (115 atoms): 227 s on 16 vCPUs (AMD EPYC).", "r²SCAN+rVV10 potentials and edges of a bulk crystal in our DFT code (20 atoms): 13 s on 16 vCPUs (AMD EPYC).", "HSE06 band edges of a bulk crystal in our DFT code (20 atoms): 14 s on 60 vCPUs (AMD EPYC).", "r²SCAN+rVV10 relaxation of a slab in our DFT code, 3 runs (45 to 115 atoms): 39 to 323 s each on 16 vCPUs (AMD EPYC, Intel Xeon).", "r²SCAN+rVV10 single point of a slab in our DFT code, 3 runs (45 to 115 atoms): 76 to 272 s each on 16 vCPUs (AMD EPYC, Intel Xeon)."]}